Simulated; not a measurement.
{"material": "amorphous Si₆₃Ta₃₇ oxide", "family": "silicate, aluminate and oxynitride glasses", "design": {"Al": 0, "Mg": 0, "Sr": 0, "La": 0, "Y": 0, "Sc": 0, "Ta": 37, "Ti": 0, "nitrogen": 0}, "nominal_atomic_percent": {"Si": 19.78, "Ta": 11.62, "O": 68.6}, "method": "One small cell of this glass, which a learned potential quenched from the melt. r²SCAN in the DFT code relaxed the atoms without spin, in a cell whose volume the potential had set, and HSE06 was run on the result. A gap lies between a cell's highest filled and lowest empty levels at Γ, so tail and defect states count. The formation energy is from the elements' crystals and O₂ and N₂ molecules, with no correction. The quench is many orders of magnitude faster than any real melt's, and the glass has no hydrogen or pores, so a deposited film may be denser or lighter. This composition may crystallise or unmix when it is really melted.", "check_against_measurements": "None of these values has been checked against measurements.", "atoms_in_the_cell": {"O": 57, "Si": 16, "Ta": 10}, "shows_crystalline_order": false, "formation_energy_ev_per_atom": -2.943, "r2scan_gap_ev": 3.858, "hse06_gap_ev": 4.985, "relaxation": {"converged": true, "steps": 8, "energy_change_ev": -0.237, "largest_force_left_ev_per_angstrom": 0.023}, "structure_from_the_learned_potential": {"cubic_cell_side_angstrom": 10.945, "positions_angstrom": {"O": [[5.655, 5.419, 4.382], [7.978, 0.003, 9.81], [5.167, 10.862, 3.967], [6.951, 1.863, 3.831], [10.445, 4.457, 6.727], [5.163, 7.437, 6.06], [3.115, 6.106, 3.9], [8.453, 4.157, 8.169], [3.525, 2.471, 7.959], [0.977, 2.56, 7.621], [10.312, 0.777, 6.733], [3.905, 8.64, 1.084], [7.557, 2.88, 10.342], [7.925, 6.333, 6.309], [1.867, 10.028, 0.006], [1.706, 8.837, 6.812], [7.046, 5.491, 9.959], [9.575, 2.213, 3.606], [8.618, 9.831, 7.472], [5.442, 7.962, 3.188], [4.849, 6.209, 8.393], [9.643, 2.064, 9.098], [9.73, 6.169, 9.317], [8.493, 0.147, 5.018], [1.818, 1.545, 9.925], [10.584, 7.232, 7.044], [1.624, 7.783, 2.381], [1.884, 1.187, 1.533], [0.931, 3.22, 2.888], [5.933, 3.69, 8.39], [2.68, 4.076, 0.976], [6.049, 10.014, 1.637], [9.896, 2.757, 1.026], [3.122, 4.553, 9.42], [9.274, 6.791, 0.966], [6.886, 8.779, 5.046], [7.28, 5.212, 1.596], [7.602, 1.13, 1.339], [4.522, 1.848, 1.914], [0.986, 7.331, 4.829], [4.891, 5.186, 0.448], [6.227, 7.467, 0.677], [3.848, 4.702, 6.124], [3.64, 3.594, 3.736], [6.579, 8.813, 8.643], [3.504, 8.76, 8.671], [2.688, 6.58, 10.888], [9.71, 4.746, 2.682], [4.282, 9.762, 6.578], [8.883, 8.521, 9.852], [8.2, 6.723, 3.466], [2.33, 0.202, 7.793], [10.365, 9.351, 5.559], [8.542, 2.577, 5.982], [3.175, 8.724, 4.298], [10.561, 0.426, 0.152], [0.369, 7.843, 10.707]], "Si": [[5.419, 8.526, 1.63], [7.272, 4.019, 9.273], [6.355, 5.862, 0.436], [10.272, 3.212, 2.53], [8.673, 5.859, 2.15], [8.379, 1.733, 4.6], [9.805, 7.335, 10.461], [4.086, 4.957, 4.516], [2.13, 1.719, 8.343], [8.04, 9.586, 8.977], [2.87, 9.705, 7.461], [2.253, 7.467, 3.85], [3.358, 5.135, 10.899], [1.228, 0.574, 0.153], [0.432, 8.21, 6.052], [9.412, 10.488, 6.215]], "Ta": [[2.07, 8.233, 0.616], [8.88, 1.478, 10.837], [6.873, 6.878, 4.801], [4.22, 4.242, 7.921], [4.984, 9.217, 4.758], [6.046, 0.877, 2.415], [9.421, 5.797, 7.463], [9.989, 2.586, 7.367], [2.708, 2.763, 2.26], [5.071, 7.955, 7.902]]}}, "structure_relaxed_by_dft": {"cubic_cell_side_angstrom": 10.945, "positions_angstrom": {"O": [[5.653, 5.417, 4.406], [8.024, 10.884, 9.821], [5.241, 10.835, 4.01], [6.964, 1.876, 3.823], [10.501, 4.518, 6.761], [5.168, 7.41, 6.073], [3.12, 6.157, 3.926], [8.471, 4.185, 8.153], [3.519, 2.486, 7.92], [0.973, 2.563, 7.561], [10.261, 0.797, 6.807], [3.909, 8.542, 1.112], [7.55, 2.86, 10.295], [7.931, 6.288, 6.315], [1.888, 10.044, 0.015], [1.705, 8.835, 6.822], [7.081, 5.494, 9.963], [9.587, 2.207, 3.65], [8.632, 9.778, 7.465], [5.476, 7.978, 3.22], [4.822, 6.212, 8.41], [9.66, 2.086, 9.103], [9.887, 6.112, 9.332], [8.468, 0.175, 5.057], [1.806, 1.547, 9.867], [10.506, 7.308, 6.981], [1.637, 7.829, 2.373], [1.897, 1.24, 1.467], [0.917, 3.226, 2.848], [5.949, 3.725, 8.362], [2.706, 4.059, 0.949], [5.983, 10.03, 1.639], [9.826, 2.702, 1.062], [3.11, 4.533, 9.399], [9.221, 6.717, 0.937], [6.904, 8.734, 5.084], [7.245, 5.162, 1.6], [7.554, 1.136, 1.3], [4.53, 1.839, 1.976], [0.977, 7.4, 4.8], [4.887, 5.22, 0.4], [6.262, 7.465, 0.712], [3.823, 4.741, 6.144], [3.619, 3.647, 3.74], [6.566, 8.794, 8.63], [3.485, 8.751, 8.696], [2.619, 6.553, 10.866], [9.689, 4.718, 2.687], [4.295, 9.7, 6.622], [8.863, 8.41, 9.797], [8.186, 6.682, 3.458], [2.339, 0.205, 7.748], [10.405, 9.451, 5.527], [8.55, 2.603, 6.007], [3.202, 8.771, 4.288], [10.568, 0.447, 0.097], [0.32, 7.873, 10.812]], "Si": [[5.425, 8.514, 1.657], [7.297, 4.03, 9.26], [6.366, 5.865, 0.435], [10.241, 3.185, 2.539], [8.641, 5.806, 2.144], [8.372, 1.755, 4.632], [9.811, 7.283, 10.469], [4.074, 4.992, 4.536], [2.121, 1.718, 8.293], [8.046, 9.527, 8.965], [2.873, 9.692, 7.485], [2.267, 7.523, 3.847], [3.353, 5.148, 10.867], [1.235, 0.587, 0.116], [0.422, 8.271, 6.029], [9.4, 10.508, 6.233]], "Ta": [[2.069, 8.243, 0.604], [8.861, 1.458, 10.822], [6.904, 6.848, 4.829], [4.234, 4.24, 7.921], [5.008, 9.215, 4.788], [6.06, 0.879, 2.426], [9.464, 5.815, 7.485], [9.98, 2.609, 7.38], [2.691, 2.786, 2.263], [5.055, 7.947, 7.893]]}}, "run_times": ["a learned potential's quench at 7 K/ps in LAMMPS, 4 melts to a run, 4 runs (398 atoms): 2,493 to 5,348 s each on 4 vCPUs (AMD EPYC).", "a learned potential's quench of 6 small cells in LAMMPS (83 atoms): 309 s on 4 vCPUs (AMD EPYC).", "r²SCAN relaxation, 6 runs (76 to 83 atoms): 53 to 117 s each on 16 vCPUs (Intel Xeon).", "r²SCAN single point, 6 runs (76 to 83 atoms): 9 to 12 s each on 16 vCPUs (Intel Xeon).", "HSE06 single point, 6 runs (76 to 83 atoms): 22 to 29 s each on 16 vCPUs (Intel Xeon)."]}